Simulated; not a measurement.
{"film": "amorphous Ga–Zn oxide (Ga:Zn = 1:5)", "defect": "an added N₂ molecule", "series": "N₂ molecules in amorphous Ga–Zn oxide (Ga:Zn = 1:5), from site to site", "method": "Plane-wave PAW DFT in our DFT code, at the one k-point (¼, ¼, ¼) and at the film's own fixed lattice. r²SCAN found the structures, with the middle of a smooth cutoff at 330 eV in the searches and then at 540 eV. HSE06, DD-PBE0 and HISS are single points at those structures, at 510 eV. DD-PBE0 has 1/ε∞ = 0.288 of exact exchange, by the film's calculated ε∞, and HISS is a double range-separated hybrid. An even number of electrons was relaxed without spin, and then tested for a lower magnetic state in r²SCAN, but not in the hybrids. \"HSE06, relaxed\" is no single point, but has each structure converged again in HSE06. At each charge DFT relaxed starting structures about the site. Where a first round of those gave a form of the wanted sort, with an even number of electrons, a learned potential proposed more. The lowest form of that sort was taken, which needn't be the lowest in the cell. Where hops were searched, it then settled, step by step, into any lower minimum that it reaches with its charge kept, either over less than 0.2 eV or, if that minimum is no hop away, by a way no higher than its lowest hop. The film wasn't annealed about it. Only whole, neutral N₂ was searched. The first starts lay within about 3.5 Å of the chosen O, and were followed wherever they relaxed to. No dispersion correction was added, which would lower a molecule's energy in the film. Its turning and rattling are treated as harmonic vibrations, which is crude in a wide void. A formation energy counts from the free molecule at rest. The edges are from a 2×2×2 mesh through Γ. Electrons that spread over more than a quarter of the atoms are the band's, and give no value. Atoms' charges and spins, lengths and harmonic wavenumbers are r²SCAN's, the last with all but the defect's own atoms held. A free energy adds the ideal gases, those atoms' modes and an O₂'s spin states, less the chosen O's three modes for each O of the film that those atoms include or replace, and no other change in the film's vibrations or edges. To see whether the glass itself had relaxed, each of r²SCAN's forms was undone and relaxed, which can miss a gain. A form one hop away wasn't, and may include one. It's the end of a hop that was recorded, and others may end lower. In, Ga and Zn count as bonded to O, F or N within 2.65, 2.35 and 2.5 Å, and to Cl within 0.35 more. Two anions are bonded within 2.1 Å, or 2.3 with Cl. A metal's count of O leaves out an added O₂. Its bond to O is broken or made if it passes that length by 0.15 Å on both sides. Coordinates are in Å from the middle of the defect's anions, or from the O that has most of a lone hole, as are a form's distances to the chosen site and to other forms. The film's change leaves out any atom that is added or taken out, with its bonds.", "film's_making": "The film is modelled by 7 cubic, periodic and stoichiometric cells of 150 atoms, with no surface and no hydrogen of their own. A learned potential cooled each from a melt, at 30 K/ps from 1,900 to 700 K, at no pressure. Most compositions were cooled more slowly, but those like this one then tend to crystallise. 1 more of this film's cells was dropped for beginning to crystallise. r²SCAN relaxed the cells to zero pressure, though a cube keeps a shear stress of about 1 GPa, and aged them: it put a vacancy (neutral, and +2) or a proton at each O, or a hydride beside each metal atom, relaxed, undid that and relaxed again, and kept any form that was over 0.04 eV lower with no O–O or metal–metal bond. A wider search can still find lower ones. A sputtered or ALD film isn't made so, and its structure may differ.", "known_errors": "At 30 sites of ten such defects in three compositions, r²SCAN's search was repeated with up to twice the starts and other random shakes. Of their 55 forms, 51 kept their energy within 0.05 eV. The other four differed by 0.3 to 0.5 eV (20 to 35% of r²SCAN's mean gap), two each way, so a search can miss a lower form. In cells four times as large, relaxed again in r²SCAN at the lower cutoff and with no new search, 55 formation energies moved by 0.13 eV, and 39 levels by 0.12 (root mean squares; both about 9% of that gap). Those of charged added O, of two holes and of two trapped electrons moved by up to 0.5. At the same structures, 16 r²SCAN levels differed in VASP by 0.04 eV, and 47 formation energies by 0.08 (root mean squares; 3 and 6% of that gap).", "lab_check": "No energy or level of this defect in an amorphous film was compared with a measurement, so those and their trends with composition are unchecked.", "cell": {"atoms": "Ga12 Zn60 O78", "side_Å": 12.43, "film's_density_g/cm³": 5.27}, "site": "cell 2, site 92, an O that was chosen beside its cell's widest void", "cell's_gap_eV": {"r²SCAN": 1.29, "HSE06": 2.49, "DD-PBE0": 3.56, "HISS": 3.38, "HSE06, relaxed": 2.52}, "charges": [{"charge": "0", "starting_structures": "27", "it_is": "an N₂ molecule", "bonds": ["N–N at 1.096 Å"], "its_anions": [{"atom": "N", "its_metals_(and_how_many_O_each_has)": "Zn at 2.44 Å (4 O)", "Bader_charge_e": -0.07}, {"atom": "N", "its_metals_(and_how_many_O_each_has)": "none", "Bader_charge_e": -0.04}], "from_the_chosen_site_Å": 2.84, "film's_change": {"furthest_move": "O by 0.27 Å"}, "its_own_atoms'_wavenumbers_cm⁻¹": [2362, 255, 205, 178, 146, 122], "formation_energy_eV": {"r²SCAN": 0.69, "HSE06": 1.12, "DD-PBE0": 1.08, "HISS": 0.99, "HSE06, relaxed": 1.11}, "to_add_for_a_free_energy_eV": {"against": "1 bar of N₂", "100 °C": 0.59}}], "note_on_the_runs": "A run of rough relaxations has up to four, with the time of all and the steps of the longest.", "run_times": ["rough r²SCAN relaxations of a search, in our DFT code, 9 runs (150 to 152 atoms): 43 to 1,215 s each on 4 vCPUs (AMD EPYC, Intel Xeon).", "relaxations with a learned potential, and not DFT (152 atoms): 5 s on one shared H100.", "r²SCAN relaxation and single point, in our DFT code, 2 runs (150 to 152 atoms): 212 to 328 s each on 8 vCPUs (AMD EPYC, Intel Xeon).", "single points in HSE06, DD-PBE0, HISS, with the search for lower states, in our DFT code, 2 runs (150 to 152 atoms): 36 to 37 s each on one H100.", "HSE06 relaxation and single point, in our DFT code, 2 runs (150 to 152 atoms): 20 to 21 s each on one H100.", "r²SCAN force constants by finite differences, in our DFT code, 2 runs (150 to 152 atoms): 198 to 349 s each on 8 vCPUs (AMD EPYC).", "the molecule N₂ in each method, with its modes, in our DFT code (2 atoms): 271 s on 8 vCPUs (AMD EPYC 9755).", "single points in r²SCAN, HSE06, DD-PBE0, HISS, with the search for lower states, in our DFT code (150 atoms): 101 s on one H100.", "single points in HSE06, with the search for lower states, in our DFT code (150 atoms): 35 s on one H100."]}